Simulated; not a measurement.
{"formula": "CaTa6C3S6", "space_group": "C2/m", "property": "orbital make-up of the electronic states", "method": {"name": "r²SCAN, with Löwdin's projections of the states", "program": "our DFT code", "known_error": "In our tests on 61 crystals, our DFT code and VASP agreed within 0.05 eV on a centre and 1 point on a share nine times in ten, but another choice of orbitals often changes a share by 10 to 60% of itself, and typically moves a centre by 0.1 eV, or by 0.3 for an early metal's d and 0.7 for a metal's p."}, "notes": ["Our DFT code projects the states on free atoms' orbitals, made orthogonal by Löwdin's method, and our own script averages over energy, so counts and shares are approximate.", "A shell's centre is the mean energy of the middle 80% of its filled states, over all its element's atoms, and its marks are the means around their 10% and 90% points. Its count includes its share of the bonds, so a formally empty shell has one too.", "Energies are from the Fermi level, and states are counted down to −17 eV. A shell may have gaps between its marks, so its centre is a mean and needn't be a level. Weight in a distant band can pull a mark far out, and the centre too.", "Densities of states are of both spins, and are converged to about 5%, except beside narrow peaks and in dips. Those at the Fermi level are averaged over about 0.1 eV, so beside a steep edge they take in its tail.", "The rest of the states lies in shells that aren't named, such as most elements' outer s, or in no orbital, as between the atoms. Most metals' empty p shells aren't projected on, so their neighbours' counts and shares take in part of that weight.", "The empty d shell of Ca is projected on for the shares, and not for the counts.", "The d shell of Ca is wide enough to take in part of the neighbours' states, so its weight at the Fermi level can be too high.", "These states are calculated without spin–orbit coupling, which would split Ta 5d."], "structure": {"cell": {"a": 5.753, "b": 9.983, "c": 9.734, "beta": 101.36}, "sites": [["Ca", "2a", 0, 0, 0], ["Ta", "4i", 0.1269, 0, 0.382], ["Ta", "8j", 0.1269, 0.3334, 0.3814], ["C", "2d", 0, 0.5, 0.5], ["C", "4h", 0, 0.1671, 0.5], ["S", "4i", 0.2667, 0, 0.7894], ["S", "8j", 0.2382, 0.1683, 0.2109]], "relaxed_in": "r²SCAN", "starting_structure": "a guess, made by putting other elements into another crystal's structure, and relaxing or resizing it with learned potentials"}, "values": {"filled_shells": {"Ta 5d": {"electrons_per_atom": 3.8, "centre_eV": null, "lower_mark_eV": null, "upper_mark_eV": -1.0}, "C 2p": {"electrons_per_atom": 3.4, "centre_eV": -5.17, "lower_mark_eV": -7.2, "upper_mark_eV": -2.8}, "S 3p": {"electrons_per_atom": 4.7, "centre_eV": -4.23, "lower_mark_eV": -6.2, "upper_mark_eV": -2.2}}, "states_at_the_fermi_level_per_eV_per_atom": 0.23, "mean_states_per_eV_per_atom_in_ranges_from_the_fermi_level": {"−1.5 to 0 eV": 0.22, "−0.3 to 0 eV": 0.23, "0 to 0.3 eV": 0.25, "0 to 1.5 eV": 0.23}, "shares_at_the_fermi_level_percent": {"Ta 5d": 71, "S 3p": 19, "C 2p": 4, "Ca 3d": 2, "the rest": 4}, "states_at_the_fermi_level_per_eV_per_atom_of_its_element": {"Ca 3d": 0.069, "Ta 5d": 0.43, "C 2p": 0.052, "S 3p": 0.12}}, "ground_state": {"method": "r²SCAN", "program": "our DFT code", "energy_above_hull_meV_per_atom": 0, "magnetic_order": "none"}, "notes_on_the_results": {"notes": ["Part of Ta 5d lies far down, among the s bands, which pull its lower mark down to −10.7 eV, and can pull its centre too, which comes out at −4.55 eV, so neither is given as a value.", "Within 1.5 eV of the Fermi level the density of states, per eV and atom and averaged over about 0.1 eV, is highest (0.28) at −1.00 eV. Within 1.5 eV of the Fermi level it is lowest (0.16) at −0.75 eV."]}, "run_times": {"this_property": ["Our DFT code, r²SCAN single point with density of states, 2 runs (16 atoms, 196 k-points, 1,372-point k-mesh for the density of states): 47 to 59 s each on 16 vCPUs (AMD EPYC).", "Of these, the runs added for the analysis of the shells (methods run: r²SCAN) used 16 vCPU-minutes.", "Of these, the runs added for the analysis of the Fermi level (methods run: r²SCAN) used 13 vCPU-minutes.", "A calculation may also rest on runs that weren't added for it."]}}